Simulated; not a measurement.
{"film": "amorphous In–Zn oxide (In:Zn = 1:1)", "defect": "one H in an oxygen vacancy", "series": "Single H atoms in oxygen vacancies in amorphous In–Zn oxide (In:Zn = 1:1), from site to site", "method": "Plane-wave PAW DFT in our DFT code, at the one k-point (¼, ¼, ¼) and at the film's own fixed lattice. r²SCAN found the structures, with the middle of a smooth cutoff at 330 eV in the searches and then at 540 eV. HSE06, DD-PBE0 and HISS are single points at those structures, at 510 eV. DD-PBE0 has 1/ε∞ = 0.248 of exact exchange, by the film's calculated ε∞, and HISS is a double range-separated hybrid. An even number of electrons was relaxed without spin, and then tested for a lower magnetic state in r²SCAN, but in the hybrids only at saddles with a narrow gap. \"HSE06, relaxed\" is no single point, but has each structure converged again in HSE06. At each charge DFT relaxed starting structures about the site, and for a full shell that stayed there a learned potential proposed more. The lowest form at the site was taken, which needn't be the lowest in the cell. Where hops were searched, it then settled, step by step, into any lower minimum that it reaches with its electrons kept, either over less than 0.2 eV or, if that minimum is no hop away, by a way no higher than its lowest hop. Values are for the settled form unless they say otherwise. Only forms with the H on metal were searched, and a hydroxyl beside trapped electrons may lie lower. Further electrons count as the defect's if a metal within 4.2 Å of the H has a good share of them, so their trap may be a new bond beside it. Some starts at −1 moved metals or an O by 1 to 3 Å to make room for one, and how fast such a form arises is unknown. The learned potential followed up only the first round of those starts, and only where that gave a new or lower form. A hop moves an O or H by over 1.5 Å to another site, or changes what an H is bonded to. It keeps any trapped electrons at every minimum and saddle on its way, and in r²SCAN has a barrier back of at least 0.15 eV. Its barrier is r²SCAN's highest saddle over the start, with no zero-point energy or correction for images. Where it has several, those within 0.1 eV of that one were tested too, and some lower ones, as where its prefactor is large. Its rate adds the waiting time over any of them that lengthens the wait by a quarter or more in some method. An untested one may still be the slowest. A rate is along that one way, and counts no time in any minimum but the start. A hop's end may fall further. A single hop may be undone, so these aren't the activation energies of diffusion. Climbing-image nudged elastic bands (NEBs) ran towards the likeliest neighbouring minima. A saddle was sought at each hump, and any that converged was relaxed down both sides, until saddles, or NEBs with no hump, joined the two ends, or a few rounds had run. The lowest hops found are given, with each sort of end in turn. Rates are from harmonic transition-state theory with quantum modes and no thermal expansion, times Skodje and Truhlar's tunnelling factor for a parabolic barrier. A prefactor is one saddle's rate divided by exp(−barrier/kT), so it includes the zero-point energy, which the barrier leaves out. Every method's rate has r²SCAN's prefactor, in which any other mode within 15 cm⁻¹ of zero counts as 15. The modes are the whole cell's, at the lower cutoff. Structures and charges are r²SCAN's. In, Ga and Zn count as bonded to O within 2.65, 2.35 and 2.5 Å, and to H within 2.45, 2.2 and 2.25. A bond to O is broken or made if it passes that by 0.15 Å on both sides. Coordinates are in Å from the O, the vacant site, the H or the middle of two H.", "film's_making": "The film is modelled by 7 cubic, periodic and stoichiometric cells of 162 atoms, with no surface and no hydrogen of their own. A learned potential cooled each from a melt, at 10 K/ps from 1,900 to 700 K, at no pressure. 5 more of this film's cells were dropped for beginning to crystallise. r²SCAN relaxed the cells to zero pressure, though a cube keeps a shear stress of about 1 GPa, and aged them: it put a vacancy (neutral, and +2) or a proton at each O, or a hydride beside each metal atom, relaxed, undid that and relaxed again, and kept any form that was over 0.04 eV lower with no O–O or metal–metal bond. A wider search can still find lower ones. A sputtered or ALD film isn't made so, and its structure may differ.", "known_errors": "At 34 sites r²SCAN's search was repeated with twice the effort and another seed. Of their 50 lowest barriers, 37 stayed within 0.05 eV. The rest moved by a median of 24%, and three several-fold, mostly as the defect began in another form. At the full cutoff and with opposite finite differences, 12 hops' r²SCAN prefactors moved by 0.08 of a decade (root mean square; 20%), but the harmonic approximation itself wasn't tested. Converged again in cells eight times as large, in r²SCAN at the lower cutoff, 61 barriers moved by 0.10 eV (root mean square; 12% of their mean), and most where the defect rearranges the film widely. Nine more had saddles whose filled level lay over r²SCAN's conduction edge or within 0.3 eV of it, and at least four of those ionised. Even with their electrons kept at the defect, the nine fell by 25% on average (17% in HSE06 at those structures), and two by over 75%. At the same structures, 31 r²SCAN barriers differed in VASP by 0.05 eV (root mean square; 6%). Against the RPA at the same structures, 36 barriers of defects with H were on average 12% lower in r²SCAN, and 7 to 8% in HSE06 and DD-PBE0, while HISS's scattered by 12%. For 24 of bare vacancies, the root mean square difference was 5% in HSE06 and DD-PBE0, 10% in r²SCAN and 14% in HISS.", "lab_check": "We found no measured barrier or rate that is known to be this defect's, so these values are unchecked. Models of films' anneals and transistors' drift that were built on like calculations have missed their tests against measurements.", "cell": {"atoms": "In36 Zn36 O90", "side_Å": 12.77, "film's_density_g/cm³": 6.32}, "site": "cell 2, site 93 (InZn3), an O that was chosen at random, apart from its cell's others", "charges": [{"charge": "+1", "start": {"vacant_O_site_in_the_perfect_film": {"its_metals_(and_how_many_O_each_has)": "Zn at 1.93 Å (4 O), Zn at 1.95 Å (4 O), In at 2.05 Å (5 O), Zn at 2.18 Å (5 O)", "Bader_charge_e": -1.27, "electron's_potential_energy_over_the_mean_at_O_eV": -0.06}, "hydrogen_is": "H on metal", "hydrogen": [{"nearest_O_Å": 2.826, "its_metals": "Zn at 1.88 Å (4 O), In at 1.90 Å (4 O), Zn at 1.93 Å (4 O)", "Bader_charge_e": -0.46}]}, "search": "36 relaxations at neighbouring places, 31 NEBs and 31 saddles", "hops": [{"hop": "from H on metal to a hydroxyl", "saddles_on_the_way": 1, "H_moves_Å": [2.9], "film's_change": {"furthest_move": "O by 0.76 Å", "move_over_0.5_Å": "2 O and 1 In", "bonds_broken": "1 In–O and 1 Zn–O", "bonds_made": "1 In–O"}, "saddle": {"its_unstable_mode_moves_most": "H", "hydrogen": [{"nearest_O_Å": 1.707, "its_metals": "In at 1.75 Å (3 O)", "Bader_charge_e": -0.07}], "atoms_within_3.5_Å_of_the_moving_H_xyz": "H 0.00 0.00 0.00; O 0.73 -0.08 -1.54; In -0.24 -0.79 1.55; Zn -0.05 1.66 -1.62; O 0.98 2.47 -0.09; O -1.98 1.34 -1.67; O -0.30 -2.84 0.85; In 2.59 -0.86 -1.22; Zn -2.90 0.94 0.11; Zn -0.19 2.74 1.44; Zn 0.25 -1.52 -2.80; O -3.11 -0.86 0.47; O -1.54 -2.00 -2.18; O 1.24 -0.83 3.02", "imaginary_wavenumber_cm⁻¹": 597}, "end": {"hydrogen_is": "a hydroxyl", "hydrogen": [{"nearest_O_Å": 0.969, "next_O_Å": 2.34, "between_those_O_Å": 2.88, "nearest_O's_metals": "Zn at 2.03 Å (4 O), In at 2.13 Å (5 O), Zn at 2.24 Å (4 O)", "Bader_charge_e": 0.56}], "trapped_electrons": {"of_the_highest_filled_level": "In with 3 O has 18% (and gains 0.82 e), Zn with 3 O has 9% (and gains 0.26 e), Zn with 3 O has 6% (and gains 0.13 e)", "closest_of_those_metals": "In–Zn at 2.79 Å, against 3.28 in the perfect film"}}, "end_over_the_start_eV": {"r²SCAN": -0.32, "HSE06": -0.43, "DD-PBE0": -0.43, "HISS": -0.35, "HSE06, relaxed": -0.42}, "barrier_eV": {"r²SCAN": 1.04, "HSE06": 1.05, "DD-PBE0": 1.05, "HISS": 1.13, "HSE06, relaxed": 1.07}, "barrier's_range_across_methods": {"eV": 0.09, "percent_of_their_mean": 9}, "zero-point_change_eV": -0.01, "rates": {"100 °C": {"prefactor_THz": 1.1, "log10_of_the_rate_per_second": {"r²SCAN": -2.0, "HSE06": -2.1, "DD-PBE0": -2.2, "HISS": -3.2, "HSE06, relaxed": -2.4}, "range_in_decades": 1.3, "H's_rate_over_D's": 1.6}, "250 °C": {"prefactor_THz": 0.97, "log10_of_the_rate_per_second": {"r²SCAN": 2.0, "HSE06": 1.9, "DD-PBE0": 1.9, "HISS": 1.1, "HSE06, relaxed": 1.7}, "range_in_decades": 0.9, "H's_rate_over_D's": 1.5}, "400 °C": {"prefactor_THz": 0.92, "log10_of_the_rate_per_second": {"r²SCAN": 4.2, "HSE06": 4.1, "DD-PBE0": 4.1, "HISS": 3.5, "HSE06, relaxed": 4.0}, "range_in_decades": 0.7, "H's_rate_over_D's": 1.4}}}, {"hop": "from H on metal to a hydroxyl", "saddles_on_the_way": 1, "H_moves_Å": [2.32], "film's_change": {"furthest_move": "Zn by 0.94 Å", "move_over_0.5_Å": "2 Zn", "bonds_broken": "3 Zn–O", "bonds_made": "1 Zn–O"}, "saddle": {"its_unstable_mode_moves_most": "H", "hydrogen": [{"nearest_O_Å": 1.533, "its_metals": "Zn at 1.70 Å (3 O), Zn at 1.84 Å (3 O)", "Bader_charge_e": -0.08}], "atoms_within_3.5_Å_of_the_moving_H_xyz": "H 0.00 0.00 0.00; O -0.65 1.15 0.78; Zn 1.67 -0.04 -0.33; Zn -0.63 -1.12 -1.32; Zn -1.68 1.76 -0.81; Zn -1.69 -0.01 1.99; O -2.14 0.06 -1.72; O 2.43 0.06 1.45; O -2.37 -1.39 0.72; In 0.58 2.90 0.70; O 2.16 2.16 -0.37; O 0.08 1.68 -2.59; O -0.54 -3.09 -0.89; O -0.46 -0.98 3.10; Zn -1.07 -2.90 1.22; O 2.88 -0.05 -1.87", "imaginary_wavenumber_cm⁻¹": 1026}, "end": {"hydrogen_is": "a hydroxyl", "hydrogen": [{"nearest_O_Å": 0.969, "next_O_Å": 2.5, "between_those_O_Å": 3.18, "nearest_O's_metals": "Zn at 2.06 Å (5 O), Zn at 2.14 Å (4 O), In at 2.26 Å (5 O)", "Bader_charge_e": 0.53}], "trapped_electrons": {"of_the_highest_filled_level": "Zn with 2 O has 12% (and gains 0.43 e), In with 4 O has 12% (and gains 0.53 e), Zn with 3 O has 10% (and gains 0.25 e)", "closest_of_those_metals": "Zn–In at 2.60 Å, against 3.28 in the perfect film"}}, "end_over_the_start_eV": {"r²SCAN": -0.11, "HSE06": -0.24, "DD-PBE0": -0.24, "HISS": -0.22, "HSE06, relaxed": -0.23}, "barrier_eV": {"r²SCAN": 1.09, "HSE06": 1.13, "DD-PBE0": 1.14, "HISS": 1.27, "HSE06, relaxed": 1.13}, "barrier's_range_across_methods": {"eV": 0.18, "percent_of_their_mean": 16}, "zero-point_change_eV": -0.02, "rates": {"100 °C": {"prefactor_THz": 24.0, "log10_of_the_rate_per_second": {"r²SCAN": -1.4, "HSE06": -1.9, "DD-PBE0": -2.0, "HISS": -3.8, "HSE06, relaxed": -1.9}, "range_in_decades": 2.4, "H's_rate_over_D's": 2.3}, "250 °C": {"prefactor_THz": 15.0, "log10_of_the_rate_per_second": {"r²SCAN": 2.7, "HSE06": 2.3, "DD-PBE0": 2.2, "HISS": 0.9, "HSE06, relaxed": 2.3}, "range_in_decades": 1.7, "H's_rate_over_D's": 1.7}, "400 °C": {"prefactor_THz": 13.0, "log10_of_the_rate_per_second": {"r²SCAN": 4.9, "HSE06": 4.7, "DD-PBE0": 4.6, "HISS": 3.6, "HSE06, relaxed": 4.6}, "range_in_decades": 1.3, "H's_rate_over_D's": 1.6}}}, {"hop": "from H on metal to a hydroxyl", "saddles_on_the_way": 1, "H_moves_Å": [2.49], "film's_change": {"furthest_move": "Zn by 0.68 Å", "move_over_0.5_Å": "1 Zn and 1 O", "bonds_broken": "2 Zn–O", "bonds_made": "1 In–O"}, "saddle": {"its_unstable_mode_moves_most": "H", "hydrogen": [{"nearest_O_Å": 1.559, "its_metals": "Zn at 1.78 Å (3 O), In at 2.10 Å (4 O)", "Bader_charge_e": -0.1}], "atoms_within_3.5_Å_of_the_moving_H_xyz": "H 0.00 0.00 0.00; O -0.39 0.43 -1.44; Zn -1.50 0.06 0.96; In 1.24 -1.28 1.10; Zn 1.54 0.74 -1.47; O 2.13 -1.07 -1.03; O -1.89 -1.78 0.66; Zn 1.16 1.93 1.60; Zn -1.02 -1.14 -2.38; O -2.41 1.58 0.16; O 2.43 1.63 0.08; In -1.73 2.22 -1.75; O -0.18 3.26 -0.65; O -0.10 -2.83 -2.00", "imaginary_wavenumber_cm⁻¹": 1169}, "end": {"hydrogen_is": "a hydroxyl", "hydrogen": [{"nearest_O_Å": 0.972, "next_O_Å": 2.24, "between_those_O_Å": 2.84, "nearest_O's_metals": "Zn at 2.01 Å (4 O), Zn at 2.06 Å (4 O), In at 2.30 Å (6 O)", "Bader_charge_e": 0.55}], "trapped_electrons": {"of_the_highest_filled_level": "In with 3 O has 14% (and gains 0.60 e), Zn with 3 O has 11% (and gains 0.31 e), Zn with 3 O has 9% (and gains 0.28 e)", "closest_of_those_metals": "Zn–Zn at 2.71 Å, against 3.18 in the perfect film"}}, "end_over_the_start_eV": {"r²SCAN": -0.41, "HSE06": -0.49, "DD-PBE0": -0.5, "HISS": -0.43, "HSE06, relaxed": -0.51}, "barrier_eV": {"r²SCAN": 1.14, "HSE06": 1.2, "DD-PBE0": 1.21, "HISS": 1.44, "HSE06, relaxed": 1.18}, "barrier's_range_across_methods": {"eV": 0.29, "percent_of_their_mean": 24}, "zero-point_change_eV": -0.06, "rates": {"100 °C": {"prefactor_THz": 140.0, "log10_of_the_rate_per_second": {"r²SCAN": -1.3, "HSE06": -2.1, "DD-PBE0": -2.2, "HISS": -5.3, "HSE06, relaxed": -1.8}, "range_in_decades": 3.9, "H's_rate_over_D's": 2.9}, "250 °C": {"prefactor_THz": 61.0, "log10_of_the_rate_per_second": {"r²SCAN": 2.8, "HSE06": 2.2, "DD-PBE0": 2.1, "HISS": 0.0, "HSE06, relaxed": 2.5}, "range_in_decades": 2.8, "H's_rate_over_D's": 1.9}, "400 °C": {"prefactor_THz": 46.0, "log10_of_the_rate_per_second": {"r²SCAN": 5.1, "HSE06": 4.6, "DD-PBE0": 4.6, "HISS": 2.9, "HSE06, relaxed": 4.9}, "range_in_decades": 2.2, "H's_rate_over_D's": 1.7}}}]}], "note_on_the_runs": "A run of rough relaxations has up to four, with the time of all and the steps of the longest.", "run_times": ["rough r²SCAN relaxations of a search, in our DFT code, 9 runs (162 atoms): 316 to 462 s each on 8 vCPUs (AMD EPYC).", "rough r²SCAN bands, with their saddles and descents, in our DFT code, 31 runs (162 atoms): 100 to 2,168 s each on 8 vCPUs (AMD EPYC).", "r²SCAN saddle search and single point, in our DFT code, 3 runs (162 atoms): 274 to 362 s each on 8 vCPUs (AMD EPYC).", "single points in HSE06, DD-PBE0, HISS, with the search for lower states, in our DFT code, 6 runs (162 atoms): 38 to 119 s each on one H200.", "HSE06 saddle search and single point, in our DFT code, 3 runs (162 atoms): 28 to 37 s each on one H200.", "r²SCAN relaxation and single point, in our DFT code, 3 runs (162 atoms): 212 to 344 s each on 8 vCPUs (AMD EPYC).", "HSE06 relaxation and single point, in our DFT code, 3 runs (162 atoms): 20 to 29 s each on one H200.", "the whole cell's rough r²SCAN force constants, by finite differences, in our DFT code, 4 runs (162 atoms): 168 to 194 s each on one H200."]}